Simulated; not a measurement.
{"property": "how strain changes a point defect's energies", "host": "silicon", "formula": "Si", "defect": "B on a site of Si paired with N on a site of Si", "symbol": "B_Si–N_Si", "method": "Plane-wave PAW DFT, in a supercell of 256 sites with one k-point away from Γ, Gaussian smearing of 0.01 eV and no symmetry, at 0 K and without vibrations, dispersion or spin–orbit coupling. Each charge starts from its own lowest site, structure and spin, which a search of many sites, rebonded shapes and random moves had found in r²SCAN and HSE06, without strain and with an older build. HSE06 relaxed the atoms to 0.005 eV/Å without strain, and to 0.01 at each strain of the series. DD-r²SCAN and r²SCAN each moved the atoms again, without strain. Each method has its own lattice and elastic constants, and its cutoff's middle is 510 eV in HSE06, 570 eV in DD-r²SCAN and 570 eV in r²SCAN. DD-r²SCAN is a dielectric-dependent global hybrid on r²SCAN, whose 8.5% of exact exchange is the inverse of r²SCAN's optical permittivity. G₀W₀ gives only the slope of the host's gap, on r²SCAN's orbitals and lattice and among 6×6×6 k-points, and warned that its gap or screening isn't converged. Each relaxed cell was searched for lower electronic states, with an open shell's net spin held. A strained one starts from the unstrained structure and magnetic order, so another form may come lower under strain. Dipoles come from the stress less the perfect supercell's, averaged over the defect's own symmetry. Charged formation energies have Kumagai and Oba's correction, with r²SCAN's static permittivity and its slope in the strain. Their dipoles take the band edge's own slope, in place of the program's estimated offset.", "known_error": "Against measurements, and as a share of their mean size, HSE06 missed the volumes of 12 dopants in Si, Ge, GaAs and diamond by 20% on average, the pressure shifts of 16 levels in Si, Ge, GaAs and InP by 19%, and the traceless dipoles of 6 defects in Si and diamond by 26%, with every clear sign right. Most of those levels' shifts are largely the band's own. No other host was checked, and so no oxide or nitride.", "definitions": "Strain and stress are positive in tension. The conventional cell's a lies along x and its b in the plane of x and y, and tensors are listed as xx, yy, zz, yz, xz and xy. The elastic dipole is minus the formation energy's slope in the strain, with the atoms' chemical potentials fixed. The relaxation volume is that energy's slope in the pressure, where 1 Å³ is 6.24 meV/GPa. It's the crystal's change of volume at a fixed number of sites. An atom's listed neighbours are only its nearest, and may leave out bonds that are over about a tenth longer. A charged defect's values depend on where its electrons go, and have the Fermi level tied to the valence band's top unless they name the conduction band. Where a strain splits either edge, dipoles and slopes take its mean, while the series takes the highest valence state and the lowest conduction one. Under biaxial strain the crystal is a film on the named plane with a free face, and under uniaxial stress a bar along the named direction with free sides, both by linear elasticity. Slopes are for the printed orientation under each equivalent plane or direction. The series takes at each sign the one that lowers the energy most, as if the defect could turn. Each charge is oriented and turned by itself, so the difference of two charges' printed slopes needn't be a level's.", "notes": [], "host_crystal": {"space_group": "Fd-3m", "a_b_c_Å": {"HSE06": [5.439, 5.439, 5.439], "DD-r²SCAN": [5.438, 5.438, 5.438], "r²SCAN": [5.444, 5.444, 5.444]}, "volume_per_atom_Å3": {"HSE06": 20.11, "DD-r²SCAN": 20.1, "r²SCAN": 20.17}, "bulk_modulus_GPa": {"HSE06": 98, "DD-r²SCAN": 99, "r²SCAN": 97}, "elastic_constants_in_HSE06_GPa": {"C11": 169, "C12": 63, "C44": 81}, "band_gap_eV": {"HSE06": 1.14, "DD-r²SCAN": 1.13, "r²SCAN": 0.77}, "gap_under_pressure_meV_per_GPa": {"HSE06": -17.8, "DD-r²SCAN": -17.0, "r²SCAN": -17.7, "G₀W₀": -15.4}, "dipole_to_add_per_unit_charge_for_the_conduction_band_in_HSE06_eV": [-1.7, -1.7, -1.7, 0.0, 0.0, 0.0]}, "states": [{"charge": 0, "net_spin_μB": 0, "structure_in_HSE06": {"point_group_within_0.04_Å": "3m", "in_words": "One N has 3 Si at 1.84 Å, and lies 0.53 Å from a site of Si, which in the perfect crystal has 4 neighbours at a mean 2.35 Å. One B has 3 Si at 2.03 Å, and lies 0.59 Å from a site of Si, which in the perfect crystal has 4 neighbours at a mean 2.35 Å. The host's other largest moves are Si by 0.41 Å, Si by 0.40 Å and Si by 0.40 Å.", "nearest_atoms_Å": ["B -1.00 1.00 1.00", "N 1.00 -1.00 -1.00", "Si -0.32 -1.91 -1.91", "Si 1.91 0.32 -1.91", "Si 1.91 -1.91 0.32", "Si 0.53 1.95 1.95", "Si -1.95 1.95 -0.53", "Si -1.95 -0.53 1.95"]}, "Bader_charges_and_volumes_in_HSE06": "N -2.28 e and 19.6 Å³; B -1.56 e and 21.3 Å³", "elastic_dipole_eV": {"HSE06": [-17.9, -17.9, -17.9, 7.0, -7.0, -7.0], "DD-r²SCAN": [-18.1, -18.1, -18.1, 6.8, -6.8, -6.8], "r²SCAN": [-17.7, -17.7, -17.7, 6.7, -6.7, -6.7]}, "relaxation_volume_Å3": {"HSE06": -29.3, "DD-r²SCAN": -29.2, "r²SCAN": -29.3}, "slopes_of_the_formation_energy": {"meV_per_%_of_biaxial_strain": {"(0 0 1), (0 1 0), (1 0 0)": {"HSE06": 226, "DD-r²SCAN": 229, "r²SCAN": 225}}, "meV_per_%_of_strain_under_uniaxial_stress": {"[1 1 0], [1 0 1], [0 1 -1]": {"HSE06": 180, "DD-r²SCAN": 180, "r²SCAN": 176}, "[1 -1 0], [1 0 -1], [0 1 1]": {"HSE06": 31, "DD-r²SCAN": 34, "r²SCAN": 34}}}}, {"charge": -1, "net_spin_μB": 1, "structure_in_HSE06": {"point_group_within_0.04_Å": "3m", "in_words": "One B has 3 Si at 2.00 Å, and lies 0.52 Å from a site of Si, which in the perfect crystal has 4 neighbours at a mean 2.35 Å. One N has 3 Si at 1.83 Å, and lies 0.58 Å from a site of Si, which in the perfect crystal has 4 neighbours at a mean 2.35 Å. The host's other largest moves are Si by 0.41 Å, Si by 0.41 Å and Si by 0.41 Å. The largest moments, in μB, are 0.36 on B.", "nearest_atoms_Å": ["B 1.00 1.00 1.00", "N -1.00 -1.00 -1.00", "Si 0.35 -1.87 -1.87", "Si -1.87 0.35 -1.87", "Si -1.87 -1.87 0.35", "Si 1.97 1.97 -0.47", "Si -0.47 1.97 1.97", "Si 1.97 -0.47 1.97"]}, "Bader_charges_and_volumes_in_HSE06": "B -1.74 e and 22.0 Å³; N -2.29 e and 19.1 Å³", "elastic_dipole_eV": {"HSE06": [-19.1, -19.1, -19.1, 7.3, 7.3, 7.3], "DD-r²SCAN": [-19.1, -19.1, -19.1, 7.3, 7.3, 7.3], "r²SCAN": [-18.8, -18.8, -18.8, 7.1, 7.1, 7.1]}, "relaxation_volume_Å3": {"HSE06": -31.2, "DD-r²SCAN": -30.9, "r²SCAN": -31.1}, "relaxation_volume_with_the_Fermi_level_at_the_conduction_band_Å3": {"HSE06": -28.3, "DD-r²SCAN": -28.2, "r²SCAN": -28.3}, "slopes_of_the_formation_energy": {"meV_per_%_of_biaxial_strain": {"(0 0 1), (0 1 0), (1 0 0)": {"HSE06": 240, "DD-r²SCAN": 242, "r²SCAN": 238}}, "meV_per_%_of_strain_under_uniaxial_stress": {"[1 1 0], [0 1 1], [1 0 1]": {"HSE06": 34, "DD-r²SCAN": 36, "r²SCAN": 37}, "[1 -1 0], [1 0 -1], [0 1 -1]": {"HSE06": 190, "DD-r²SCAN": 191, "r²SCAN": 187}}}}], "levels": [{"transition": "(0/-1)", "above_the_valence_band_eV": {"HSE06": 0.96, "DD-r²SCAN": 0.86, "r²SCAN": 0.65}, "growth_of_its_distance_from_the_valence_band_meV_per_GPa": {"HSE06": -11, "DD-r²SCAN": -11, "r²SCAN": -11}, "growth_of_its_distance_from_the_conduction_band_meV_per_GPa": {"HSE06": -6, "DD-r²SCAN": -6, "r²SCAN": -7}}], "agreement_of_the_methods": "Each of the defect's volumes and slopes has 3 methods. Of the 11 that aren't close to zero, they agree on every sign, and their range is a median 2% of the largest size. They agree on the order of the charges' volumes.", "series_in_HSE06": {"hydrostatic_pressure": {"volume_change_%": [-1.5, 0.0, 1.5], "pressure_GPa": [1.52, 0.0, -1.42], "band_gap_eV": [1.109, 1.136, 1.162], "charge_0": {"change_in_formation_energy_meV": [-276, 0, 262], "mean_distance_from_N_to_its_3_nearest_Si_Å": [1.831, 1.837, 1.844], "mean_distance_from_B_to_its_3_nearest_Si_Å": [2.023, 2.033, 2.043]}, "charge_-1": {"change_in_formation_energy_meV": [-294, 0, 278], "mean_distance_from_B_to_its_3_nearest_Si_Å": [1.996, 2.005, 2.013], "mean_distance_from_N_to_its_3_nearest_Si_Å": [1.822, 1.829, 1.836]}, "(0/-1)_above_the_valence_band_eV": [0.946, 0.964, 0.98]}, "biaxial_strain_on_(0 0 1)_unless_another_is_named": {"strain_%": [-2.0, -1.0, 0.0, 1.0, 2.0], "stress_GPa": [-3.92, -1.9, 0.0, 1.8, 3.49], "volume_change_per_unit_strain": 1.26, "band_gap_eV": [0.89, 1.015, 1.136, 0.965, 0.8], "rise_of_the_valence_top_beyond_its_mean_slope_meV": [97, 46, 0, 86, 169], "what_spin–orbit_coupling_would_add_to_that_rise_meV": [0, 0, 0, -14, -15], "charge_0": {"change_in_formation_energy_meV": [-491, -235, 0, 216, 415], "mean_distance_from_N_to_its_3_nearest_Si_Å": [1.826, 1.832, 1.837, 1.843, 1.848], "mean_distance_from_B_to_its_3_nearest_Si_Å": [2.016, 2.024, 2.033, 2.041, 2.049]}, "charge_-1": {"change_in_formation_energy_meV": [-622, -297, 0, 144, 268], "mean_distance_from_B_to_its_3_nearest_Si_Å": [1.99, 1.997, 2.005, 2.012, 2.02], "mean_distance_from_N_to_its_3_nearest_Si_Å": [1.817, 1.823, 1.829, 1.835, 1.841]}, "(0/-1)_above_the_valence_band_eV": [0.833, 0.902, 0.964, 0.891, 0.817], "notes": ["At +2%, (0/-1) lies in the conduction band, so the charge -1 isn't stable in the gap there, though the supercell holds it."]}, "uniaxial_stress_along_[1 1 0]_unless_another_is_named": {"strain_%": [-1.0, 0.0, 1.0], "stress_GPa": [-1.76, 0.0, 1.7], "volume_change_per_unit_strain": 0.59, "band_gap_eV": [1.027, 1.136, 1.048], "rise_of_the_valence_top_beyond_its_mean_slope_meV": [74, 0, 40], "what_spin–orbit_coupling_would_add_to_that_rise_meV": [-13, 0, -5], "charge_0": {"direction": ["[1 1 0]", null, "[1 -1 0]"], "change_in_formation_energy_meV": [-181, 0, 25], "mean_distance_from_N_to_its_3_nearest_Si_Å": [1.833, 1.837, 1.838], "mean_distance_from_B_to_its_3_nearest_Si_Å": [2.027, 2.033, 2.034]}, "charge_-1": {"direction": ["[1 -1 0]", null, "[1 1 0]"], "change_in_formation_energy_meV": [-266, 0, -11], "mean_distance_from_B_to_its_3_nearest_Si_Å": [1.999, 2.005, 2.006], "mean_distance_from_N_to_its_3_nearest_Si_Å": [1.824, 1.829, 1.83]}, "(0/-1)_above_the_valence_band_eV": [0.879, 0.964, 0.927]}}, "run_times": ["HSE06 relaxation and search for lower states of the perfect supercell, in the DFT code (256 atoms): 48 s on one H200.", "HSE06 relaxation and search for lower states, in the DFT code, 2 runs (256 atoms): 49 to 55 s each on one H200.", "HSE06 relaxations and searches for lower states under strain of the perfect supercell, in the DFT code, 4 runs (256 atoms): 83 to 147 s each on one H200.", "HSE06 relaxations and searches for lower states under strain, in the DFT code, 2 runs (256 atoms): 333 to 356 s each on one H200.", "DD-r²SCAN relaxation and search for lower states of the perfect supercell, in the DFT code (256 atoms): 62 s on one H200.", "DD-r²SCAN relaxation and search for lower states, in the DFT code, 2 runs (256 atoms): 66 s each on one H200.", "r²SCAN relaxation and search for lower states of the perfect supercell, in the DFT code (256 atoms): 229 s on 16 vCPUs (AMD EPYC).", "r²SCAN relaxation and search for lower states, in the DFT code, 2 runs (256 atoms): 190 to 458 s each on 16 vCPUs (AMD EPYC)."]}